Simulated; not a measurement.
{"series": "Reactions of SiHCl3 in the gas: insertion at Si–Cl", "what_changes": "the other molecule", "about": "These values are gathered from the members' own records, and the series may have further members that aren't given here. A pair of members is compared in the methods that have both. The methods disagree on it if two put it in opposite orders, each by more than any stated margin, and it's otherwise too close to tell if one is within that margin. Signs are counted likewise. A percentage is null where the mean size is within the margin. Agreement between methods doesn't show that they're right.", "quantities": [{"quantity": "the reaction's enthalpy at 298 K, in kJ/mol", "methods_and_checks": ["Single points in def2-TZVPD in PySCF, on ωB97X-D3(BJ) structures (or in a few cases ωB97X-V's) that the learned potential OrbMol-v2 proposed, with harmonic thermal terms. Each is one reaction of free molecules in the gas, which was listed by rule, and the pair may react faster in another way. Against measurements on small molecules, ωB97M-V missed three of our five marks. Its reaction enthalpies are off by 7 kJ/mol on average (8%) in 27 cases with no transition metal, which passed, and by 20 (24%) in 14 with one, which missed. Its 16 rates of abstraction are off threefold on average, which passed. Its 12 other rates are off twentyfold, and their changes between like cases by 106%, which missed. The worst are its only two of transition metals: Ti(NMe2)4 with NH3 is ten million times too slow, for no known reason, and Fe(CO)4 with H2, which changes spin, 20,000 times too fast. Its 20 activation energies are off by 7 kJ/mol (42%), which missed. In that order CCSD(T), which lacks that Ti case, is off by 6%, 16%, elevenfold, eightfold and 21%. Four more cases have no calculated rate. Nearly all the rates are of silanes and germanes, and none is of Mo, W, Ru, Rh or Ir, nor of an exchange between centres, a silylation, an addition to an oxo or a transfer of O."], "members": [{"member": "SiHCl3 + GeH2 → GeH2ClSiHCl2", "note": "Its own record has doubts.", "ωB97M-V": -134.3, "PW6B95-D3(BJ)": -142.4, "PBE0-D3(BJ)": -159.4, "r²SCAN-D4": -159.1}, {"member": "SiHCl3 + SiCl2 → SiHCl2SiCl3", "note": "Its own record has doubts.", "ωB97M-V": -121.7, "PW6B95-D3(BJ)": -132.5, "PBE0-D3(BJ)": -150.1, "r²SCAN-D4": -148.5}, {"member": "SiHCl3 + SiF2 → SiHCl2SiClF2", "note": "Its own record has doubts.", "ωB97M-V": -109.5, "PW6B95-D3(BJ)": -124.5, "PBE0-D3(BJ)": -141.3, "r²SCAN-D4": -145.9}, {"member": "SiHCl3 + SiH2 → SiH2ClSiHCl2", "note": "Its own record has doubts.", "ωB97M-V": -207.0, "PW6B95-D3(BJ)": -222.9, "PBE0-D3(BJ)": -236.8, "r²SCAN-D4": -237.9}, {"member": "SiHCl3 + SiHCl → SiHCl2SiHCl2", "note": "Its own record has doubts.", "ωB97M-V": -170.8, "PW6B95-D3(BJ)": -183.6, "PBE0-D3(BJ)": -199.6, "r²SCAN-D4": -199.8}], "agreement": {"margin": 4.0, "all methods": {"on_each_member's_sign": {"agree": 5, "disagree": 0}, "on_each_pair's_order": {"agree": 9, "disagree": 0, "too_close_to_tell": 1}}, "PW6B95-D3(BJ) against ωB97M-V": {"on_each_member's_sign": {"agree": 5, "disagree": 0}, "on_each_pair's_order": {"agree": 10, "disagree": 0}, "mean_difference": -12.5, "mean_absolute_difference_as_percent_of_the_mean_size": 8.4, "mean_absolute_difference_in_changes_between_members_as_percent_of_their_mean_size": 8.1}, "PBE0-D3(BJ) against ωB97M-V": {"on_each_member's_sign": {"agree": 5, "disagree": 0}, "on_each_pair's_order": {"agree": 10, "disagree": 0}, "mean_difference": -28.8, "mean_absolute_difference_as_percent_of_the_mean_size": 19.4, "mean_absolute_difference_in_changes_between_members_as_percent_of_their_mean_size": 6.1}, "r²SCAN-D4 against ωB97M-V": {"on_each_member's_sign": {"agree": 5, "disagree": 0}, "on_each_pair's_order": {"agree": 9, "disagree": 0, "too_close_to_tell": 1}, "mean_difference": -29.6, "mean_absolute_difference_as_percent_of_the_mean_size": 19.9, "mean_absolute_difference_in_changes_between_members_as_percent_of_their_mean_size": 11.2}}}, {"quantity": "the enthalpy of the fastest path's highest saddle over the free reactants at 298 K, in kJ/mol", "methods_and_checks": ["Single points in def2-TZVPD in PySCF, on ωB97X-D3(BJ) structures (or in a few cases ωB97X-V's) that the learned potential OrbMol-v2 proposed, with harmonic thermal terms. Each is one reaction of free molecules in the gas, which was listed by rule, and the pair may react faster in another way. Against measurements on small molecules, ωB97M-V missed three of our five marks. Its reaction enthalpies are off by 7 kJ/mol on average (8%) in 27 cases with no transition metal, which passed, and by 20 (24%) in 14 with one, which missed. Its 16 rates of abstraction are off threefold on average, which passed. Its 12 other rates are off twentyfold, and their changes between like cases by 106%, which missed. The worst are its only two of transition metals: Ti(NMe2)4 with NH3 is ten million times too slow, for no known reason, and Fe(CO)4 with H2, which changes spin, 20,000 times too fast. Its 20 activation energies are off by 7 kJ/mol (42%), which missed. In that order CCSD(T), which lacks that Ti case, is off by 6%, 16%, elevenfold, eightfold and 21%. Four more cases have no calculated rate. Nearly all the rates are of silanes and germanes, and none is of Mo, W, Ru, Rh or Ir, nor of an exchange between centres, a silylation, an addition to an oxo or a transfer of O."], "members": [{"member": "SiHCl3 + GeH2 → GeH2ClSiHCl2", "note": "Its own record has doubts.", "ωB97M-V": 10.2, "PW6B95-D3(BJ)": -1.8, "PBE0-D3(BJ)": -9.3, "r²SCAN-D4": -10.8}, {"member": "SiHCl3 + SiCl2 → SiHCl2SiCl3", "note": "Its own record has doubts.", "ωB97M-V": 52.9, "PW6B95-D3(BJ)": 38.8, "PBE0-D3(BJ)": 28.1, "r²SCAN-D4": 29.2}, {"member": "SiHCl3 + SiF2 → SiHCl2SiClF2", "note": "Its own record has doubts.", "ωB97M-V": 70.6, "PW6B95-D3(BJ)": 54.8, "PBE0-D3(BJ)": 44.5, "r²SCAN-D4": 41.5}, {"member": "SiHCl3 + SiH2 → SiH2ClSiHCl2", "note": "Its own record has doubts.", "ωB97M-V": -17.6, "PW6B95-D3(BJ)": -33.3, "PBE0-D3(BJ)": -41.1, "r²SCAN-D4": -41.1}, {"member": "SiHCl3 + SiHCl → SiHCl2SiHCl2", "note": "Its own record has doubts.", "ωB97M-V": 10.1, "PW6B95-D3(BJ)": -4.9, "PBE0-D3(BJ)": -14.6, "r²SCAN-D4": -14.3}], "agreement": {"margin": 4.0, "all methods": {"on_each_member's_sign": {"agree": 3, "disagree": 2}, "on_each_pair's_order": {"agree": 9, "disagree": 0, "too_close_to_tell": 1}}, "PW6B95-D3(BJ) against ωB97M-V": {"on_each_member's_sign": {"agree": 3, "disagree": 1, "too_close_to_tell": 1}, "on_each_pair's_order": {"agree": 9, "disagree": 0, "too_close_to_tell": 1}, "mean_difference": -14.5, "mean_absolute_difference_as_percent_of_the_mean_size": 45.0, "mean_absolute_difference_in_changes_between_members_as_percent_of_their_mean_size": 4.2}, "PBE0-D3(BJ) against ωB97M-V": {"on_each_member's_sign": {"agree": 3, "disagree": 2}, "on_each_pair's_order": {"agree": 9, "disagree": 0, "too_close_to_tell": 1}, "mean_difference": -23.7, "mean_absolute_difference_as_percent_of_the_mean_size": 73.5, "mean_absolute_difference_in_changes_between_members_as_percent_of_their_mean_size": 6.6}, "r²SCAN-D4 against ωB97M-V": {"on_each_member's_sign": {"agree": 3, "disagree": 2}, "on_each_pair's_order": {"agree": 9, "disagree": 0, "too_close_to_tell": 1}, "mean_difference": -24.3, "mean_absolute_difference_as_percent_of_the_mean_size": 75.4, "mean_absolute_difference_in_changes_between_members_as_percent_of_their_mean_size": 7.8}}}]}